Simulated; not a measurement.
{"series": "Adsorption of the compounds MCp2 on fluorinated bixbyite In₂O₃(111), with 3.4 bridging F per nm²", "what_changes": "the central atom M", "about": "These values are gathered from the members' own records, and the series may have further members that aren't given here. A pair of members is compared in the methods that have both. The methods disagree on it if two put it in opposite orders, each by more than any stated margin, and it's otherwise too close to tell if one is within that margin. Signs are counted likewise. A percentage is null where the mean size is within the margin. Agreement between methods doesn't show that they're right.", "quantities": [{"quantity": "adsorption energy, in eV", "methods_and_checks": ["Plane-wave PAW DFT, with one adsorbate in a periodic slab's cell. A learned potential proposed the poses, r²SCAN+rVV10 relaxed the best, and the other functionals took its lowest structure, which they relaxed again on metals and left as it was elsewhere, so another form may be lower in them. Each value is for the lowest structure found in which the adsorbate stays whole, counted from the clean slab and the free adsorbate, and is negative for binding. A member that reacted in every start, or in effect in its lowest structure, is missing. Reactions weren't searched for and no barrier was calculated, so a member with no remark on a lower product may be only metastable too. Members can also differ in their cell, as each one's coverage shows, and unlike surfaces in their slab's thickness and in how fully they're ended."], "members": [{"member": "CoCp2", "note": "0.6 per nm²; no bond to the surface, with 1 In–F bond of the slab opened; on a denser k-mesh than usual; this state may have a partly filled band, so its energy may depend more than usual on the coverage; its class is unchecked against measurements; its own record has a doubt", "r²SCAN+rVV10": -1.52, "rev-vdW-DF2": -1.88, "RPBE-D3": -1.83}, {"member": "RuCp2", "note": "0.6 per nm²; no bond to the surface; its class is unchecked against measurements", "r²SCAN+rVV10": -1.26, "rev-vdW-DF2": -1.01, "RPBE-D3": -0.97, "HSE06-D3": -1.27, "ωB97M-V": -1.25}], "agreement": {"margin": 0.05, "all methods": {"on_each_member's_sign": {"agree": 2, "disagree": 0}, "on_each_pair's_order": {"agree": 1, "disagree": 0}}, "rev-vdW-DF2 against r²SCAN+rVV10": {"on_each_member's_sign": {"agree": 2, "disagree": 0}, "on_each_pair's_order": {"agree": 1, "disagree": 0}, "mean_difference": -0.055, "mean_absolute_difference_as_percent_of_the_mean_size": 21.9, "mean_absolute_difference_in_changes_between_members_as_percent_of_their_mean_size": 234.6}, "RPBE-D3 against r²SCAN+rVV10": {"on_each_member's_sign": {"agree": 2, "disagree": 0}, "on_each_pair's_order": {"agree": 1, "disagree": 0}, "mean_difference": -0.01, "mean_absolute_difference_as_percent_of_the_mean_size": 21.6, "mean_absolute_difference_in_changes_between_members_as_percent_of_their_mean_size": 230.8}}}]}